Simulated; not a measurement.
{"formula": "RbZn2P3O10", "space_group": "C2/c", "property": "effective masses", "method": {"name": "r²SCAN without spin–orbit coupling or phonons, as the bare bands' conductivity masses, averaged over each edge's carriers at 300 K", "program": "The DFT code and BoltzTraP2 26.3.1", "known_error": "We have no test on bands as narrow as its holes', whose masses depend strongly on the functional, and whose real carriers often hop as small polarons, while in our tests the electrons' masses of 12 semiconductors were 8% off HSE06's."}, "notes": ["A carrier's mass is the harmonic mean over directions.", "The distance to the next band is the least at one k-point, among the states within 0.1 eV of the edge.", "A density-of-states mass gives the effective density of states at 300 K, and can lie under the conductivity mass where a band isn't parabolic.", "Values are capped at 50 mₑ. A heavier mass is only rough, and the interpolation's noise can make it far too light.", "Coordinates of k are in the reciprocal axes of the conventional cell.", "The remaining notes are on the crystal's structure and ground state.", "The gap in r²SCAN is typically 20 to 30% too narrow, by our tests."], "caution": "Some of these results are doubtful; see the notes after them.", "values": {"electron_mass_mₑ": 0.54, "electron_masses_by_direction_mₑ": {"at 9° from [101]": 0.53, "along b": 0.54, "at 9° from [10−1]": 0.55}, "electron_density_of_states_mass_mₑ": 0.54, "effective_density_of_conduction_states_at_300_K_per_cm3": 9.9e+18, "conduction_bottom_at": "Γ", "distance_to_the_next_conduction_band_eV": 1.86, "hole_mass_mₑ": 40, "hole_masses_by_direction_mₑ": {"at 5° from c": 17, "along b": "over 50", "at 5° from the normal to the bc plane": "over 50"}, "hole_density_of_states_mass_mₑ": 27, "effective_density_of_valence_states_at_300_K_per_cm3": 3.6e+21, "valence_top_at": "near k = (0.72, 0.06, −0.4)", "distance_to_the_next_valence_band_eV": 0.0}, "structure": {"cell": {"a": 12.581, "b": 9.235, "c": 9.42, "beta": 115.89}, "sites": [["Rb", "4e", 0, 0.2026, 0.25], ["Zn", "8f", 0.2312, 0.048, 0.0514], ["P", "4e", 0, 0.6002, 0.25], ["P", "8f", 0.1657, 0.1926, 0.7268], ["O", "8f", 0.0483, 0.2956, 0.6576], ["O", "8f", 0.0985, 0.4873, 0.8703], ["O", "8f", 0.1462, 0.0782, 0.8285], ["O", "8f", 0.1638, 0.1313, 0.5769], ["O", "8f", 0.2289, 0.21, 0.1821]], "relaxed_in": "r²SCAN", "starting_structure": "a guess, made by putting other elements into another crystal's structure, and relaxing or resizing it with learned potentials"}, "ground_state": {"method": "r²SCAN", "program": "dft", "energy_above_hull_meV_per_atom": 0, "magnetic_order": "none"}, "notes_on_the_results": {"notes": ["Holes, whose edge lies at a point near k = (0.72, 0.06, −0.4): 17.0 mₑ at 5° from c, 88 along b and 220 at 5° from the normal to the bc plane, with a harmonic mean of 40.1. Their density-of-states mass, with all bands and valleys, is 27.2 mₑ. At the edge's own wavevector, the next band lies 0.02 eV lower. Among the states within 0.1 eV of the edge, that vertical distance falls to zero.", "HSE06 puts the valence top at zone-boundary point k = (0, 0, 0.5), so the holes' masses may differ from these.", "A check of the slopes at some points suggests that the interpolation makes the holes about 11% too heavy."]}, "run_times": {"this_property": ["r²SCAN single point with band energies, 5 runs (32 atoms, 24 k-points): from 22 s (bands at 37 k-points) to 65 s (bands at 320 k-points) on 16 vCPUs (Intel Xeon), summing to 3.7 min.", "r²SCAN single point with band energies (32 atoms, 24 k-points, bands at 1 k-point): 19 s on 4 vCPUs (Intel Xeon).", "BoltzTraP2, band interpolation and Boltzmann transport (32 atoms, 7 bands, 345 irreducible k-points): 3 s on 4 vCPUs (AMD EPYC).", "Together these used 60 vCPU-minutes."]}}